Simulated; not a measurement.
{"reaction": "Al(CH3)2Cl + HCOOH → Al(HCOO)(CH3)2 + HCl", "what": "Protolysis in the gas: the HCOO of HCOOH takes the place of Cl on Al, and that leaves with its H.", "abbreviations": {"HCOO": "formate"}, "about": "One reaction of two uncharged molecules in the gas. The first is a precursor for atomic layer or chemical vapour deposition, a fragment of one or the product of its earlier exchanges, and the other a co-reactant, etchant, by-product or radical that it may meet. Such reactions run where doses overlap, and are only analogues of those on a surface. The reaction was listed by rule, so the same pair may react faster in another way, and its molecules may never have been made. Each is taken as a monomer, though some, such as BH3 and many of Al's, dimerise. Formulas show which atoms are joined, and no multiple bonds.", "method": {"program": "PySCF 2.15.1, in Gaussian basis sets with density fitting. Elements beyond Kr have scalar-relativistic core potentials, and lighter ones no relativity.", "search": "The learned potential OrbMol-v2 searched each molecule's shapes, conformers and spins. It sought the path from random guesses with the bonds half made, and by drawing the free molecules together, and followed each saddle down on both sides. Isomers of one complex are taken to interconvert freely.", "structures": "The lowest few forms of each molecule and the lowest path's saddles were relaxed in ωB97X-D3(BJ), in def2-TZVP with def2-SVP on C and H. So were that path's intermediates, and the reactants' complex and the deepest one where the potential binds them by over 34 kJ/mol, in one whole spin. That functional also gave the harmonic vibrations (by finite differences), the dipoles, the Mayer bond orders and the Hirshfeld charges, whose free atoms are spherical, spin-restricted Hartree–Fock ones.", "energies": "Single points on those structures in def2-TZVPD, with no counterpoise correction. ωB97M-V is the main method, and each molecule has the spin that is lowest in it. Open shells are unrestricted, and so is a singlet saddle, pair's complex or molecule with a partly filled d shell, where ωB97X-D3(BJ) finds that lower. Those states were tested for stability only in that functional, from which the others start. The d⁰ molecules of Cr, Ru and Os were tested too, unless a doubt says otherwise, but are taken as open shells only where all four functionals prefer that by 8 kJ/mol or more, since exact exchange favours it. Other singlet molecules are restricted and untested. r²SCAN has no exact exchange, and usually puts barriers too low. Spin–orbit coupling is left out, but for the levels of free O, OH and halogen atoms, which are from separate first-order PBE0 runs in our DFT code.", "CCSD(T)": "On restricted Hartree–Fock orbitals with a frozen core, in def2-TZVPP, plus MP2's change on going to def2-QZVPP. It isn't extrapolated to a complete basis. Transition metals' outer s and p shells, and the d shells of Ga to Br and In to I, are correlated in these valence bases with no counterpoise correction, which overbinds their saddles and complexes (by up to 26 kJ/mol, or 39%, in a few tests in MP2).", "thermal_terms": "Ideal gases at 1 bar, of rigid rotors with unscaled harmonic vibrations, each in one conformer. The entropy of modes under about 100 cm⁻¹ is damped by Grimme's formula. All the methods share these terms.", "rates": "Transition-state theory from the free reactants over each saddle, with Eckart's tunnelling. That is in series with their meeting, as hard spheres 5 Å across, and with the products' parting, by detailed balance with such a meeting (or for a single product, with its falling apart at kT/h). They're forward rates, in the limit of high pressure, with any complex in a steady state. An error of 10 kJ/mol changes one eightfold at 300 °C. The shared entropies' error can be tenfold too, and isn't in the spread."}, "known_errors": ["Against measurements on small molecules, ωB97M-V missed three of our five marks. Its reaction enthalpies are off by 7 kJ/mol on average (8%) in 27 cases with no transition metal, which passed, and by 20 (24%) in 14 with one, which missed. Its 16 rates of abstraction are off threefold on average, which passed. Its 12 other rates are off twentyfold, and their changes between like cases by 106%, which missed. The worst are its only two of transition metals: Ti(NMe2)4 with NH3 is ten million times too slow, for no known reason, and Fe(CO)4 with H2, which changes spin, 20,000 times too fast. Its 20 activation energies are off by 7 kJ/mol (42%), which missed. In that order CCSD(T), which lacks that Ti case, is off by 6%, 16%, elevenfold, eightfold and 21%. Four more cases have no calculated rate. Nearly all the rates are of silanes and germanes, and none is of Mo, W, Ru, Rh or Ir, nor of an exchange between centres, a silylation, an addition to an oxo or a transfer of O.", "In 47 random cases with a rate, most of them small, a separate search from other random starts gave one over ten times higher in 1 (2%), by 300,000 times, and over ten times lower in 2.", "DFT refines only the potential's lowest saddle for a stage, unless that fails. "], "molecules": {"Al(CH3)2Cl": {"spin": "singlet", "reacting_bonds": ["Al–Cl 2.11 Å, order 1.14"], "charges_e": ["Al +0.58"], "dipole_D": 2.18, "symmetry_number": 2}, "HCOOH": {"spin": "singlet", "reacting_bonds": ["H–O 0.97 Å, order 0.95"], "dipole_D": 1.52, "symmetry_number": 1}, "Al(HCOO)(CH3)2": {"spin": "singlet", "reacting_bonds": ["Al–O 1.94 Å, order 0.58; summed over that group's 2 donor atoms, 1.17"], "charges_e": ["Al +0.56"], "dipole_D": 1.08, "symmetry_number": 2}, "HCl": {"spin": "singlet", "reacting_bonds": ["H–Cl 1.28 Å, order 0.99"], "dipole_D": 1.26, "symmetry_number": 1}}, "reaction_enthalpy_at_298_K_kJ_mol": {"ωB97M-V": -39.9, "PW6B95-D3(BJ)": -39.5, "PBE0-D3(BJ)": -34.3, "r²SCAN-D4": -40.6, "CCSD(T)": -42.8, "range": "8.5 kJ/mol, 22% of their mean size", "signs": "agree"}, "of_which_zero_point_kJ_mol": -9.2, "reaction_entropy_at_298_K_J_mol_K": -41.3, "ωB97M-V_reaction_free_energy_at_1_bar_kJ_mol": {"100 °C": -24.7, "200 °C": -21.1, "300 °C": -17.7, "400 °C": -14.5}, "paths": [{"whole_spin": "singlet", "tries": 128, "path": "The lowest found. A lower one may exist.", "stages": [{"saddle_between": "the reactants' complex and the products' complex, by descents on the potential, whose saddle is like this one", "imaginary_mode_cm-1": "166i", "enthalpy_over_the_free_reactants_at_298_K_kJ_mol": {"ωB97M-V": -21.8, "PW6B95-D3(BJ)": -19.1, "PBE0-D3(BJ)": -18.6, "r²SCAN-D4": -22.8, "CCSD(T)": -18.3, "range": "4.5 kJ/mol, 22% of their mean size", "signs": "agree"}, "of_which_zero_point_kJ_mol": -5.1, "entropy_at_298_K_J_mol_K": -164.5, "parting": ["Al–Cl 2.84 Å, order 0.25", "H–O 1.81 Å, order 0.03"], "forming": ["Al–O 1.84 Å, order 0.73; summed over that group's 2 donor atoms, 0.91", "H–Cl 1.30 Å, order 0.91"], "charge_on_the_first_reactants_atoms_e": 0.13, "structure_Å": "Al 0.00 0.00 0.00; C 0.97 0.89 -1.42; H 1.21 1.94 -1.17; H 0.39 0.89 -2.36; H 1.92 0.37 -1.63; C 0.04 0.19 1.93; H 0.83 -0.44 2.37; H 0.22 1.23 2.24; H -0.91 -0.13 2.38; Cl -2.02 1.99 -0.18; O -0.32 -1.75 -0.47; C -1.59 -1.90 -0.62; H -1.94 -2.92 -0.86; O -2.38 -0.96 -0.51; H -2.58 0.83 -0.35"}], "lowest_complexes_found": [{"what": "the reactants' complex", "enthalpy_over_the_free_reactants_at_298_K_kJ_mol": {"ωB97M-V": -111.6, "PW6B95-D3(BJ)": -109.6, "PBE0-D3(BJ)": -114.3, "r²SCAN-D4": -118.5, "range": "8.9 kJ/mol, 8% of their mean size", "signs": "agree"}, "entropy_at_298_K_J_mol_K": -174.3, "parting": ["Al–Cl 2.22 Å, order 0.83", "H–O 1.01 Å, order 0.83"], "forming": ["Al–O 1.94 Å, order 0.50", "H–Cl 1.98 Å, order 0.20"], "charge_on_the_first_reactants_atoms_e": -0.2}]}], "rates": {"°C": [100, 200, 300, 400], "log10_rate_constant_cm3_per_molecule_and_s": {"ωB97M-V": [-11.9, -12.4, -12.6, -12.7], "PW6B95-D3(BJ)": [-12.3, -12.7, -12.8, -12.9], "PBE0-D3(BJ)": [-12.4, -12.7, -12.9, -13.0], "r²SCAN-D4": [-11.8, -12.3, -12.5, -12.6], "CCSD(T)": [-12.4, -12.8, -12.9, -13.0], "range": [0.6, 0.5, 0.4, 0.4]}, "ωB97M-V_log10_chance_per_collision": [-2.5, -3.0, -3.3, -3.4], "ωB97M-V_limited_at_300_°C_by": "a saddle", "ωB97M-V_tunnelling_factor_at_the_highest_saddle": [1.0, 1.0, 1.0, 1.0]}, "doubts": ["Some of these results are doubtful; see the notes after them."], "notes_on_the_results": {"doubts": ["Its highest saddle lies below the free reactants in electronic energy, where transition-state theory overstates the rate. No barrier was sought on the way into the complex before it."]}, "run_times": ["search over shapes, conformers and spins, with the learned potential OrbMol-v2, 4 runs (2 to 13 atoms): 10 to 41 s each on 4 vCPUs (AMD EPYC).", "ωB97X-D3(BJ) relaxations and vibrations, and single points in four functionals, in PySCF, 3 runs (2 to 10 atoms): 8 to 141 s each on 4 vCPUs (AMD EPYC).", "ωB97X-D3(BJ) relaxations and vibrations, and single points in four functionals, in PySCF (13 atoms): 246 s on 8 vCPUs (AMD EPYC).", "search for a reaction's path, with the learned potential OrbMol-v2, 2 runs (15 atoms): 343 to 437 s each on 16 vCPUs (AMD EPYC).", "ωB97X-D3(BJ) saddle search and vibrations, and single points in four functionals, in PySCF (15 atoms): 497 s on 8 vCPUs (AMD EPYC).", "ωB97X-D3(BJ) relaxation of a complex, its vibrations, and single points in four functionals, in PySCF (15 atoms): 563 s on 8 vCPUs (Intel Xeon).", "CCSD(T) in a triple-zeta basis, and MP2 in that and a quadruple-zeta one, in PySCF, 2 runs (13 to 15 atoms): 464 to 1,289 s each on 16 vCPUs (AMD EPYC, Intel Xeon).", "CCSD(T) in a triple-zeta basis, and MP2 in that and a quadruple-zeta one, in PySCF (10 atoms): 167 s on 8 vCPUs (AMD EPYC).", "CCSD(T) in a triple-zeta basis, and MP2 in that and a quadruple-zeta one, in PySCF, 2 runs (2 to 5 atoms): 4 to 26 s each on 4 vCPUs (AMD EPYC)."]}